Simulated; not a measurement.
{"property": "how strain changes a point defect's energies", "host": "wurtzite ZnO", "formula": "ZnO", "defect": "Na on a site of Zn paired with an interstitial Li", "symbol": "Na_Zn–Li_i", "method": "Plane-wave PAW DFT, in a supercell of 140 sites with one k-point away from Γ, Gaussian smearing of 0.01 eV and no symmetry, at 0 K and without vibrations, dispersion or spin–orbit coupling. Each charge starts from its own lowest site, structure and spin, which a search of many sites, rebonded shapes and random moves had found in r²SCAN and HSE06, without strain and with an older build. HSE06 relaxed the atoms to 0.005 eV/Å without strain, and to 0.01 at each strain of the series. DD-r²SCAN and r²SCAN each moved the atoms again, without strain. Each method has its own lattice and elastic constants, and its cutoff's middle is 510 eV in HSE06, 570 eV in DD-r²SCAN and 570 eV in r²SCAN. DD-r²SCAN is a dielectric-dependent global hybrid on r²SCAN, whose 23.1% of exact exchange is the inverse of r²SCAN's optical permittivity. Each relaxed cell was searched for lower electronic states. A strained one starts from the unstrained structure and magnetic order, so another form may come lower under strain. Dipoles come from the stress less the perfect supercell's, averaged over the defect's own symmetry.", "known_error": "Against measurements, and as a share of their mean size, HSE06 missed the volumes of 12 dopants in Si, Ge, GaAs and diamond by 20% on average, the pressure shifts of 16 levels in Si, Ge, GaAs and InP by 19%, and the traceless dipoles of 6 defects in Si and diamond by 26%, with every clear sign right. Most of those levels' shifts are largely the band's own. No other host was checked, and so no oxide or nitride.", "definitions": "Strain and stress are positive in tension. The conventional cell's a lies along x and its b in the plane of x and y, and tensors are listed as xx, yy, zz, yz, xz and xy. The elastic dipole is minus the formation energy's slope in the strain, with the atoms' chemical potentials fixed. The relaxation volume is that energy's slope in the pressure, where 1 Å³ is 6.24 meV/GPa. It's the crystal's change of volume at a fixed number of sites. An atom's listed neighbours are only its nearest, and may leave out bonds that are over about a tenth longer. Under biaxial strain the crystal is a film on the named plane with a free face, and under uniaxial stress a bar along the named direction with free sides, both by linear elasticity. The values hold only for the printed form and its copies under the host's symmetry. Any form on an unlike site or along an unlike bond (basal instead of along c, or the reverse) wasn't strained, though it can lie close in energy and have slopes of the other sign.", "notes": [], "host_crystal": {"space_group": "P6_3mc", "a_b_c_Å": {"HSE06": [3.249, 3.249, 5.221], "DD-r²SCAN": [3.226, 3.226, 5.176], "r²SCAN": [3.236, 3.236, 5.211]}, "volume_per_atom_Å3": {"HSE06": 11.94, "DD-r²SCAN": 11.66, "r²SCAN": 11.81}, "bulk_modulus_GPa": {"HSE06": 145, "DD-r²SCAN": 158, "r²SCAN": 150}, "elastic_constants_in_HSE06_GPa": {"C11": 213, "C12": 121, "C13": 105, "C33": 219, "C44": 43, "C66": 46}, "band_gap_eV": {"HSE06": 2.52, "DD-r²SCAN": 3.41, "r²SCAN": 1.26}, "gap_under_pressure_meV_per_GPa": {"HSE06": 16.1, "DD-r²SCAN": 15.4, "r²SCAN": 10.3}}, "states": [{"charge": 0, "net_spin_μB": 0, "structure_in_HSE06": {"point_group_within_0.1_Å": "m", "in_words": "One Li lies between the sites, with 3 O at 1.86 to 1.94 Å, 1 Na at 2.39 Å and 5 Zn at 2.42 to 2.55 Å. One Na has 4 O at 2.13 to 2.27 Å, 1 Li at 2.39 Å and 1 Zn at 3.03 Å, and lies 0.26 Å from a site of Zn, which in the perfect crystal has 4 neighbours at a mean 1.98 Å. The host's other largest moves are O by 0.31 Å.", "nearest_atoms_Å": ["Na 0.00 -1.00 0.67", "Li 0.00 1.00 -0.66", "O -1.66 0.29 -0.20", "O 1.66 0.29 -0.20", "O 0.00 2.86 -0.14", "O 0.00 -2.94 -0.21", "O 0.00 -0.80 2.81", "Zn -1.76 2.09 0.60", "Zn 1.76 2.09 0.60", "Zn 1.73 0.13 -2.19", "Zn -1.73 0.13 -2.19", "Zn 0.00 3.04 -2.18", "Zn 0.00 -2.69 3.18"]}, "Bader_charges_and_volumes_in_HSE06": "Li +0.87 e and 2.8 Å³; Na +0.85 e and 7.9 Å³; the perfect host's O -1.31 e and 13.4 Å³; the perfect host's Zn +1.31 e and 10.4 Å³", "elastic_dipole_eV": {"HSE06": [8.1, 8.1, 8.6, -0.1, 0.0, 0.0], "DD-r²SCAN": [8.6, 8.4, 8.7, -0.1, 0.0, 0.0], "r²SCAN": [8.3, 8.2, 8.5, -0.2, 0.0, 0.0]}, "relaxation_volume_Å3": {"HSE06": 9.1, "DD-r²SCAN": 8.7, "r²SCAN": 8.9}, "slopes_of_the_formation_energy": {"meV_per_%_of_biaxial_strain": {"(0 0 1)": {"HSE06": -79, "DD-r²SCAN": -80, "r²SCAN": -80}}, "meV_per_%_of_strain_under_uniaxial_stress": {"[1 0 0]": {"HSE06": -22, "DD-r²SCAN": -22, "r²SCAN": -21}}}}], "agreement_of_the_methods": "Each of the defect's volumes and slopes has 3 methods. Of the 3 that aren't close to zero, they agree on every sign, and their range is a median 5% of the largest size.", "series_in_HSE06": {"hydrostatic_pressure": {"volume_change_%": [-1.5, 0.0, 1.5], "pressure_GPa": [2.25, 0.0, -2.1], "band_gap_eV": [2.559, 2.524, 2.489], "charge_0": {"change_in_formation_energy_meV": [124, 0, -124], "mean_distance_from_Li_to_its_3_nearest_O_Å": [1.879, 1.885, 1.891], "mean_distance_from_Na_to_its_4_nearest_O_Å": [2.188, 2.204, 2.22]}}, "biaxial_strain_on_(0 0 1)": {"strain_%": [-2.0, -1.0, 0.0, 1.0, 2.0], "stress_GPa": [-4.88, -2.39, 0.0, 2.27, 4.43], "volume_change_per_unit_strain": 1.04, "band_gap_eV": [2.508, 2.519, 2.524, 2.523, 2.516], "charge_0": {"change_in_formation_energy_meV": [149, 77, 0, -82, -169], "mean_distance_from_Li_to_its_3_nearest_O_Å": [1.854, 1.869, 1.885, 1.901, 1.917], "mean_distance_from_Na_to_its_4_nearest_O_Å": [2.187, 2.195, 2.204, 2.214, 2.225]}}, "uniaxial_stress_along_[1 0 0]": {"strain_%": [-1.0, 0.0, 1.0], "stress_GPa": [-1.33, 0.0, 1.3], "volume_change_per_unit_strain": 0.29, "band_gap_eV": [2.506, 2.524, 2.507], "charge_0": {"change_in_formation_energy_meV": [22, 0, -23], "mean_distance_from_Li_to_its_3_nearest_O_Å": [1.879, 1.885, 1.892], "mean_distance_from_Na_to_its_4_nearest_O_Å": [2.202, 2.204, 2.207]}}}, "run_times": ["HSE06 relaxation and search for lower states of the perfect supercell, in the DFT code (140 atoms): 24 s on one H200.", "HSE06 relaxation and search for lower states, in the DFT code (141 atoms): 27 s on one H100.", "HSE06 relaxations and searches for lower states under strain of the perfect supercell, in the DFT code (140 atoms): 40 s on one H100.", "HSE06 relaxations and searches for lower states under strain of the perfect supercell, in the DFT code, 2 runs (140 atoms): 40 to 72 s each on one H200.", "HSE06 relaxations and searches for lower states under strain, in the DFT code (141 atoms): 188 s on one H100.", "DD-r²SCAN relaxation and search for lower states of the perfect supercell, in the DFT code (140 atoms): 31 s on one H200.", "DD-r²SCAN relaxation and search for lower states, in the DFT code (141 atoms): 49 s on one H100.", "r²SCAN relaxation and search for lower states of the perfect supercell, in the DFT code (140 atoms): 112 s on 8 vCPUs (AMD EPYC).", "r²SCAN relaxation and search for lower states, in the DFT code (141 atoms): 153 s on 8 vCPUs (AMD EPYC 9755)."]}